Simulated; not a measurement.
{"property": "nucleation of a metal on a surface: a small cluster, flat against heaped", "metal": "Pt", "atoms": 6, "substrate": "bare monoclinic HfO₂(-111)", "series": ["Pt clusters on bare monoclinic HfO₂(-111), by the number of atoms", "Clusters of 6 atoms on bare monoclinic HfO₂(-111), by the metal", "Clusters of 6 Pt atoms, by the substrate"], "slab": "The slab was cut from the bulk crystal, with 3 trilayers, of which the lowest is held. Its back is bare and relaxed. Its cell has 108 atoms.", "method": "Plane-wave PAW DFT, with a dipole correction, a 2×2 k-mesh and 0.03 eV of Gaussian smearing, from which the energies are extrapolated to none. r²SCAN+rVV10 (cutoff 570 eV) chose the structures. PBEsol (510 eV) and rev-vdW-DF2 (510 eV) relaxed those again wherever they give a value, with no wider search. All are on r²SCAN+rVV10's lattice. HSE06+D3(BJ) (510 eV) gives single points on r²SCAN+rVV10's structures. In the DFT code each final energy had a search for lower electronic states with collinear spins, which doesn't try every magnetic order. There is no spin–orbit, zero-point or thermal term, and no vibrations were calculated. The free atom is in each method's lowest state, which needn't be the real atom's.", "search": "The learned potentials PET-MAD-S v1.6.0 and PET-OMat-S v1.0.0 (with D3) and a third one relaxed 490 random, grown and altered starts, and any that split or came within 4.3 Å of its periodic image was dropped. r²SCAN+rVV10 at 450 eV on a 1×1 k-mesh shifted off Γ began to relax 26 of their low structures, and went on with 9, of which 5 had the full settings. A potential also chose some of the relaxations' steps, but every structure here ends on DFT's own forces (at most 0.06 eV/Å, or 0.08 in the other relaxed methods).", "definitions": "A cluster is heaped if an atom sits on top of others, or stands over 1.2 Å above one and clearly further from the slab, so an upright one counts. Any other is called flat, and can be tilted, puckered or even three-dimensional. Either may be a saddle. One under which a bond of the slab has parted counts apart, as reacted. Reactions, alloying and defects weren't searched for. But for their difference, the energies are of the lower of flat and heaped, and a positive binding is a gain.", "known_errors": "This method missed our own marks against measurements. In r²SCAN+rVV10, dimers' binding on metals had a median error of 47% (0.09 eV; always guessing the measured median gives 34%), too strong in 6 of 14, with the right sign in 10 of 11 changes over 0.1 eV. Lone atoms' binding, nearly all on metals, had a median error of 26% (0.53 eV; always guessing the measured median gives 15%), too strong in 21 of 26, with the right sign in 48 of 62 changes over 0.1 eV. Whether the flat cluster of six is the lower gave the observed wetting in 50 of 59 pairs, and wrongly said 'wets' in 9 and 'does not wet' in 0, while guessing that metals alone are wetted gets 50. No nitride, silica or passivated face was among these. A search of twice the effort from another seed, on 25 random pairs of this sort, ended over 0.1 eV lower for 8 of 129 structures and as much higher for 1 (by at most 1.2 eV, or 11% of that one's binding against free atoms). It found 6 forms that the first hadn't, and missed 3. With a denser mesh (and a metal one layer thicker) or a wider sheet, the binding per atom of 12 clusters of four against free atoms moved by at most 0.09 eV (2%). Heaped less flat moved by at most 0.11 eV (10% of its mean size), but for one case whose new search missed the lowest heap, by 2.0 eV.", "doubts": ["Some of these results are doubtful; see the notes after them."], "note": "Its flat form's atoms differ in height by 0.9 Å, so that form isn't a level layer.", "energies_eV": {"heaped less flat, for the whole cluster (positive if flat is lower)": {"r²SCAN+rVV10": -0.27, "PBEsol": -0.47, "rev-vdW-DF2": -0.36, "HSE06+D3(BJ)": -0.39}, "binding per atom, against lone adatoms": {"r²SCAN+rVV10": 1.38, "PBEsol": 1.35, "rev-vdW-DF2": 1.29, "HSE06+D3(BJ)": 1.28}, "binding of the last atom, against a lone adatom": {"r²SCAN+rVV10": 1.44, "PBEsol": 1.42, "rev-vdW-DF2": 1.31}, "energy per atom over the bulk metal": {"r²SCAN+rVV10": 1.63, "PBEsol": 1.67, "rev-vdW-DF2": 1.56}, "binding per atom, against free atoms": {"r²SCAN+rVV10": 4.48, "PBEsol": 4.75, "rev-vdW-DF2": 4.34, "HSE06+D3(BJ)": 4.06}, "binding against two clusters, of 4 and 2 atoms": {"r²SCAN+rVV10": 1.44, "PBEsol": 1.72, "rev-vdW-DF2": 1.7, "HSE06+D3(BJ)": 1.4}, "binding against two clusters, of 3 and 3 atoms": {"r²SCAN+rVV10": 1.5, "PBEsol": 1.5, "rev-vdW-DF2": 1.37}}, "agreement_on_the_sign": {"heaped less flat, for the whole cluster (positive if flat is lower)": "all 4 methods agree", "binding per atom, against lone adatoms": "all 4 methods agree"}, "reacted_over_the_lowest_intact_in_r²SCAN+rVV10_eV": -0.45, "structures_in_r²SCAN+rVV10": {"surface_cell_ang": [[11.87, 0.0], [-4.94, 11.03]], "flat": {"shape": "three-dimensional", "raised_atoms": 0, "distances_between_neighbours_ang": [2.48, 2.48, 2.48, 2.51, 2.57, 2.57, 2.57, 2.57, 2.59], "each_atom's_nearest_in_the_slab_ang": ["O 3.00, Hf 3.19, Hf 3.28", "O 2.18, O 2.29", "O 3.39", "Hf 2.91, O 2.97", "O 2.04", "O 2.05"], "heights_over_the_clean_slab's_highest_atom_but_H_ang": [1.58, 0.88, 1.78, 1.79, 1.12, 0.92], "largest_move_of_a_slab_atom_but_H_ang": 0.68, "bader_charge_e": -0.29, "atoms'_Hirshfeld_moments_muB": [0.1, 0.0, 0.5, 0.5, 0.0, 0.6], "moment_of_the_cell_muB": 2.0, "highest_filled_and_lowest_empty_level_on_the_mesh_from_the_vacuum_eV": [-5.39, -4.83], "binding_within_the_cluster_lifted_off_and_frozen_eV": 19.03, "binding_of_that_frozen_cluster_to_the_slab_eV": 7.58, "distance_to_its_periodic_image_ang": 7.3, "atoms_from_its_middle_ang": ["Pt 0.40 0.39 0.24", "Pt -0.45 2.62 -0.47", "Pt -2.09 0.99 0.44", "Pt 0.88 -2.15 0.45", "Pt 2.66 -0.52 -0.22", "Pt -1.39 -1.33 -0.43"], "nearest_slab_atoms_ang": ["O 3.89 0.71 -1.29", "O -2.42 -2.88 -1.27", "O 1.10 3.57 -1.67", "O -1.76 4.28 -1.34", "Hf -0.73 3.56 -2.95", "O -2.79 -0.46 -2.55", "O 1.21 -0.31 -2.56", "Hf -0.81 0.18 -2.71", "O 3.72 -1.78 -2.54", "Hf 1.65 -2.34 -2.35", "Hf 2.21 1.57 -2.22", "O 0.45 -4.03 -1.81", "O -2.03 1.94 -2.93", "O -0.46 -1.95 -3.25", "O 0.45 1.83 -3.50", "Hf -4.05 -2.09 -2.29"]}, "heaped": {"shape": "three-dimensional", "raised_atoms": 1, "distances_between_neighbours_ang": [2.51, 2.53, 2.54, 2.55, 2.55, 2.56, 2.64, 2.65, 2.7, 3.17], "each_atom's_nearest_in_the_slab_ang": ["O 2.00", "O 2.17", "O 2.10", "O 2.10", "O 4.32", "O 2.06"], "heights_over_the_clean_slab's_highest_atom_but_H_ang": [1.47, 1.14, 1.14, 1.29, 2.85, 0.87], "largest_move_of_a_slab_atom_but_H_ang": 0.61, "bader_charge_e": -0.28, "atoms'_Hirshfeld_moments_muB": [0.4, 0.0, -0.3, 0.3, 0.0, -0.2], "moment_of_the_cell_muB": 0.0, "highest_filled_and_lowest_empty_level_on_the_mesh_from_the_vacuum_eV": [-4.98, -4.33], "binding_within_the_cluster_lifted_off_and_frozen_eV": 18.68, "binding_of_that_frozen_cluster_to_the_slab_eV": 8.2, "distance_to_its_periodic_image_ang": 7.8, "atoms_from_its_middle_ang": ["Pt -0.61 -2.28 0.01", "Pt 1.50 -0.72 -0.32", "Pt -0.50 1.74 -0.32", "Pt -2.24 -0.32 -0.17", "Pt -0.28 -0.15 1.39", "Pt 2.13 1.73 -0.59"], "nearest_slab_atoms_ang": ["O -0.75 -3.65 -1.43", "O 2.67 3.41 -1.65", "O -0.32 3.53 -1.41", "O -3.45 -0.83 -1.81", "O 2.91 -1.02 -1.94", "Hf 0.86 -0.41 -2.85", "Hf 4.05 0.88 -2.26", "Hf -2.20 0.84 -2.63", "O -0.28 1.37 -3.17", "Hf 1.01 2.98 -2.93", "O -1.07 -1.03 -2.77", "Hf -2.30 -2.66 -2.38", "O 2.22 1.13 -3.58", "O -2.91 2.87 -2.07"]}, "reacted": {"shape": "three-dimensional", "distances_between_neighbours_ang": [2.5, 2.5, 2.54, 2.54, 2.54, 2.58, 2.6, 2.74, 2.75, 3.07], "each_atom's_nearest_in_the_slab_ang": ["O 2.01", "O 2.01", "O 2.19", "Hf 4.29", "O 2.09", "O 2.09"], "heights_over_the_clean_slab's_highest_atom_but_H_ang": [1.27, 0.81, 1.3, 2.74, 0.97, 1.19], "slab_bonds_parted": {"Hf–O": 1}, "largest_move_of_a_slab_atom_but_H_ang": 1.36, "bader_charge_e": -0.33, "atoms'_Hirshfeld_moments_muB": [0.0, 0.0, 0.0, 0.0, 0.0, 0.0], "moment_of_the_cell_muB": 0.0, "highest_filled_and_lowest_empty_level_on_the_mesh_from_the_vacuum_eV": [-4.95, -4.31], "distance_to_its_periodic_image_ang": 7.3, "atoms_from_its_middle_ang": ["Pt 0.32 -2.34 -0.11", "Pt -1.99 1.94 -0.57", "Pt -1.56 -0.57 -0.08", "Pt 0.45 -0.28 1.36", "Pt 2.27 -0.43 -0.41", "Pt 0.51 1.68 -0.19"], "nearest_slab_atoms_ang": ["O -2.90 3.60 -1.25", "O -0.14 -3.85 -1.35", "O 0.42 3.45 -1.31", "O 3.50 -1.15 -1.93", "O -2.93 -1.15 -1.69", "Hf 1.36 -0.71 -2.81", "Hf -1.65 0.36 -2.63", "O 0.22 1.07 -3.02", "O -0.58 -1.38 -2.83", "Hf 1.51 2.69 -2.88", "Hf -1.79 -2.97 -2.27", "Hf 4.45 0.82 -2.19", "Hf -1.15 4.53 -2.21", "O -3.62 1.08 -3.21", "Hf -4.24 3.07 -2.71", "O 2.67 0.83 -3.51"]}}, "states_in_HSE06+D3(BJ)": {"flat": {"moment_of_the_cell_muB": 2.0, "highest_filled_and_lowest_empty_level_on_the_mesh_from_the_vacuum_eV": [-5.88, -4.34]}, "heaped": {"moment_of_the_cell_muB": 0.0, "highest_filled_and_lowest_empty_level_on_the_mesh_from_the_vacuum_eV": [-5.26, -3.87]}, "clean slab": {"band_edges_from_the_vacuum_on_a_2x2_mesh_through_Gamma_eV": [-7.52, -1.91]}, "D3's_part_of_heaped_less_flat_which_can_jump_with_coordination_eV": 0.12}, "lone_adatom": {"binding_against_the_free_atom_eV": {"r²SCAN+rVV10": 3.1, "PBEsol": 3.4, "rev-vdW-DF2": 3.05, "HSE06+D3(BJ)": 2.78}, "in_r²SCAN+rVV10": {"each_atom's_nearest_in_the_slab_ang": ["O 2.10, O 2.28"], "heights_over_the_clean_slab's_highest_atom_but_H_ang": [0.53], "largest_move_of_a_slab_atom_but_H_ang": 0.4, "bader_charge_e": -0.06, "atoms'_Hirshfeld_moments_muB": [0.0], "moment_of_the_cell_muB": 0.0, "highest_filled_and_lowest_empty_level_on_the_mesh_from_the_vacuum_eV": [-5.49, -2.78]}}, "free_atom's_unpaired_electrons": {"r²SCAN+rVV10": 2.0, "PBEsol": 2.0, "rev-vdW-DF2": 2.0, "HSE06+D3(BJ)": 2.0}, "bulk_metal_cohesive_energy_eV": {"r²SCAN+rVV10": 6.11, "PBEsol": 6.41, "rev-vdW-DF2": 5.9}, "clean_slab_in_r²SCAN+rVV10": {"band_edges_from_the_vacuum_on_a_2x2_mesh_through_Gamma_eV": [-6.84, -2.35]}, "other_runs": "Those of the lone adatom, the clean slab and the other references are in this pair's record of two atoms, and each smaller cluster's in its own.", "notes_on_the_results": {"doubts": ["With 1 and 6 Pt a reacted structure lies lower in r²SCAN+rVV10, so the intact ones that the energies use are only metastable.", "The program questioned the state or energy of the free atom in PBEsol (fractionally_occupied_shell) and the free atom in rev-vdW-DF2 (fractionally_occupied_shell)."]}, "run_times": ["relaxations with a learned potential, and not DFT, 5 runs (114 atoms): 1 to 26 s each on one shared H100.", "search for a cluster's structures on the learned potential PET-MAD-S v1.6.0 (114 atoms): 681 s on 8 vCPUs (Intel Xeon).", "search for a cluster's structures on the learned potential PET-OMat-S v1.0.0 (114 atoms): 514 s on 8 vCPUs (AMD EPYC).", "r²SCAN+rVV10 points of a first look at a cluster, in the DFT code, 14 runs (114 atoms): 158 to 2,623 s each on 8 vCPUs (AMD EPYC, Intel Xeon).", "r²SCAN+rVV10 points of a first look at a cluster (first steps chosen on PET-MAD-S v1.6.0, corrected to them), in the DFT code, 9 runs (114 atoms): 285 to 1,008 s each on 8 vCPUs (AMD EPYC, Intel Xeon).", "r²SCAN+rVV10 points of a first look at a cluster (first steps chosen on PET-OMat-S v1.0.0, corrected to them), in the DFT code, 3 runs (114 atoms): 415 to 782 s each on 8 vCPUs (AMD EPYC, Intel Xeon).", "r²SCAN+rVV10 points that relax a cluster, in the DFT code, 6 runs (114 atoms): 69 to 274 s each on 8 vCPUs (AMD EPYC, Intel Xeon).", "r²SCAN+rVV10 points that relax a cluster (first steps chosen on PET-OMat-S v1.0.0, corrected to them), in the DFT code (114 atoms): 317 s on 8 vCPUs (AMD EPYC).", "r²SCAN+rVV10 points that relax a cluster (first steps chosen on PET-MAD-S v1.6.0, corrected to them), in the DFT code, 2 runs (114 atoms): 218 to 289 s each on 8 vCPUs (AMD EPYC).", "r²SCAN+rVV10 points that relax a cluster, with the search for lower states, in the DFT code, 3 runs (114 atoms): 1,180 to 3,023 s each on 16 vCPUs (AMD EPYC, Intel Xeon, Intel Xeon 6975P-C).", "r²SCAN+rVV10 points that relax a cluster, with the search for lower states (first steps chosen on PET-MAD-S v1.6.0, corrected to them), in the DFT code, 2 runs (114 atoms): 807 to 1,415 s each on 16 vCPUs (AMD EPYC).", "PBEsol points that relax a cluster, with the search for lower states, in the DFT code (114 atoms): 641 s on 16 vCPUs (AMD EPYC).", "rev-vdW-DF2 points that relax a cluster, with the search for lower states, in the DFT code (114 atoms): 1,604 s on 16 vCPUs (Intel Xeon).", "HSE06+D3(BJ) single point of a cluster on its slab, with the search for lower states, in the DFT code, 2 runs (114 atoms): 6,114 to 12,137 s each on 32 vCPUs (Intel Xeon).", "r²SCAN+rVV10 single points of a cluster lifted off its slab, with the search for lower states, in the DFT code, 2 runs (6 atoms): 220 to 709 s each on 8 vCPUs (AMD EPYC, AMD EPYC 9755).", "PBEsol points that relax a cluster, with the search for lower states (first steps chosen on PET-MAD-S v1.6.0, corrected to them), in the DFT code (114 atoms): 3,110 s on 16 vCPUs (Intel Xeon).", "rev-vdW-DF2 points that relax a cluster, with the search for lower states (first steps chosen on PET-MAD-S v1.6.0, corrected to them), in the DFT code (114 atoms): 1,252 s on 16 vCPUs (AMD EPYC)."]}